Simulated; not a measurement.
{"reaction": "Al(CH3)3 + Si(OH)3(Si(OH)3) → Al(Si(OH)3)(CH3)2 + Si(OH)3(CH3)", "site": "Si(OH)3(Si(OH)3) stands for an oxygen vacancy, which is an Si–Si bond. The surface is silica.", "what": "Exchange. It breaks Al–C and Si–Si, and makes Al–Si and Si–C.", "about": "In area-selective deposition, unwanted growth often starts at a few sites or flaws of the surface that should stay bare. This is one first reaction at such a site, of a precursor, a fragment of one, an inhibitor, a co-reactant or a by-product. The second reactant is a small molecule that stands for one site of a surface, and its other groups only cap the bonds that would go on into the solid. It's free in the gas, so it lacks the solid's stiffness, crowding and neighbouring sites, and a cap that bends round and binds can set a value or a trend. Each molecule is taken as a monomer, though some dimerise, as many of Al's do. The entropies and rates are those of two free molecules, so they don't give a chance of sticking to a surface. The reaction was listed by rule, so the same pair may react faster in another way, and its molecules may never have been made. A complex may be held by a cap, and needn't be the lowest. Formulas show which atoms were joined at the start, and no multiple bonds.", "method": {"program": "PySCF 2.15.1, in Gaussian basis sets with density fitting. Elements beyond Kr have scalar-relativistic core potentials, and lighter ones no relativity.", "search": "The learned potential OrbMol-v2 searched each molecule's shapes, conformers and spins. It sought the path from random guesses with the bonds half made, and by drawing the free molecules together, and followed each saddle down on both sides. Isomers of one complex are taken to interconvert freely.", "structures": "The lowest few forms of each molecule and the lowest path's saddles were relaxed in ωB97X-D3(BJ), in def2-TZVP with def2-SVP on C and H. So were that path's intermediates, and the reactants' complex and the deepest one where the potential binds them by over 34 kJ/mol, in one whole spin. That functional also gave the harmonic vibrations (by finite differences), the dipoles, the Mayer bond orders and the Hirshfeld charges, whose free atoms are spherical, spin-restricted Hartree–Fock ones.", "energies": "Single points on those structures in def2-TZVPD, with no counterpoise correction. ωB97M-V is the main method, and each molecule has the spin that is lowest in it. Open shells are unrestricted, and so is a singlet saddle, pair's complex or molecule with a partly filled d shell, where ωB97X-D3(BJ) finds that lower. Those states were tested for stability only in that functional, from which the others start. The d⁰ molecules of Cr, Ru and Os were tested too, unless a doubt says otherwise, but are taken as open shells only where all four functionals prefer that by 8 kJ/mol or more, since exact exchange favours it. Other singlet molecules are restricted and untested. r²SCAN has no exact exchange, and usually puts barriers too low. Spin–orbit coupling is left out, but for the levels of free O, OH and halogen atoms, which are from separate first-order PBE0 runs in our DFT code.", "CCSD(T)": "On restricted Hartree–Fock orbitals with a frozen core, in def2-TZVPP, plus MP2's change on going to def2-QZVPP. It isn't extrapolated to a complete basis. Transition metals' outer s and p shells, and the d shells of Ga to Br and In to I, are correlated in these valence bases with no counterpoise correction, which overbinds their saddles and complexes (by up to 26 kJ/mol, or 39%, in a few tests in MP2).", "thermal_terms": "Ideal gases at 1 bar, of rigid rotors with unscaled harmonic vibrations, each in one conformer. The entropy of modes under about 100 cm⁻¹ is damped by Grimme's formula. All the methods share these terms.", "rates": "Transition-state theory from the free reactants over each saddle, with Eckart's tunnelling. That is in series with their meeting, as hard spheres 5 Å across, and with the products' parting, by detailed balance with such a meeting (or for a single product, with its falling apart at kT/h). They're forward rates, in the limit of high pressure, with any complex in a steady state. An error of 10 kJ/mol changes one eightfold at 300 °C. The shared entropies' error can be tenfold too, and isn't in the spread.", "starts": "The second search also started from saddles that further searches had found on the potential, mostly by starting from the same molecule's at other sites."}, "known_errors": ["Against measurements on small molecules, ωB97M-V missed three of our five marks. Its reaction enthalpies are off by 7 kJ/mol on average (8%) in 27 cases with no transition metal, which passed, and by 20 (24%) in 14 with one, which missed. Its 16 rates of abstraction are off threefold on average, which passed. Its 12 other rates are off twentyfold, and their changes between like cases by 106%, which missed. The worst are its only two of transition metals: Ti(NMe2)4 with NH3 is ten million times too slow, for no known reason, and Fe(CO)4 with H2, which changes spin, 20,000 times too fast. Its 20 activation energies are off by 7 kJ/mol (42%), which missed. In that order CCSD(T), which lacks that Ti case, is off by 6%, 16%, elevenfold, eightfold and 21%. Four more cases have no calculated rate. Nearly all the rates are of silanes and germanes, and none is of Mo, W, Ru, Rh or Ir, nor of an exchange between centres, a silylation, an addition to an oxo or a transfer of O.", "In 47 random cases with a rate, most of them small, a separate search from other random starts gave one over ten times higher in 1 (2%), by 300,000 times, and over ten times lower in 2.", "DFT refines only the potential's lowest saddle for a stage, unless that fails. ", "No site's model was checked against a measurement on a surface. So a small difference between two sites may be chance."], "molecules": {"Al(CH3)3": {"spin": "singlet", "reacting_bonds": ["Al–C 1.96 Å, order 1.05"], "dipole_D": 0.01, "symmetry_number": 6}, "Si(OH)3(Si(OH)3)": {"spin": "singlet", "reacting_bonds": ["Si–Si 2.32 Å, order 0.88"], "charges_e": ["Si +0.42"], "dipole_D": 0.12, "symmetry_number": 2}, "Al(Si(OH)3)(CH3)2": {"spin": "singlet", "reacting_bonds": ["Al–Si 2.45 Å, order 0.88"], "charges_e": ["Al +0.51"], "dipole_D": 1.31, "symmetry_number": 1}, "Si(OH)3(CH3)": {"spin": "singlet", "reacting_bonds": ["Si–C 1.85 Å, order 1.15"], "charges_e": ["Si +0.52"], "dipole_D": 1.45, "symmetry_number": 1}}, "reaction_enthalpy_at_298_K_kJ_mol": {"ωB97M-V": -6.8, "PW6B95-D3(BJ)": -7.6, "PBE0-D3(BJ)": -8.6, "r²SCAN-D4": -4.9, "CCSD(T)": -8.8, "range": "3.9 kJ/mol, of values near zero", "signs": "agree"}, "of_which_zero_point_kJ_mol": 0.9, "reaction_entropy_at_298_K_J_mol_K": 38.5, "ωB97M-V_reaction_free_energy_at_1_bar_kJ_mol": {"100 °C": -21.0, "200 °C": -24.7, "300 °C": -28.3, "400 °C": -31.9}, "paths": [{"whole_spin": "singlet", "tries": 744, "path": "The lowest that one search found. A lower one may exist.", "another_search": "Those tries were in two searches, and the other's path is 0.7 powers of ten slower at 300 °C in ωB97M-V.", "stages": [{"imaginary_mode_cm-1": "184i", "enthalpy_over_the_free_reactants_at_298_K_kJ_mol": {"ωB97M-V": 20.7, "PW6B95-D3(BJ)": 13.7, "PBE0-D3(BJ)": 21.9, "r²SCAN-D4": 18.4, "range": "8.2 kJ/mol, 44% of their mean size", "signs": "agree"}, "of_which_zero_point_kJ_mol": 14.7, "entropy_at_298_K_J_mol_K": -235.1, "parting": ["Al–C 2.28 Å, order 0.52", "Si–Si 2.29 Å, order 0.90"], "forming": ["Al–Si 3.06 Å, order 0.03", "Si–C 2.44 Å, order 0.37"], "other_bonds_between_the_two": ["Al–O 1.95 Å, order 0.54", "Al–O 2.03 Å, order 0.47"], "charge_on_the_first_reactants_atoms_e": -0.21, "structure_Å": "Al 0.00 0.00 0.00; C -0.87 1.09 1.80; H -0.99 1.92 1.07; H -1.87 0.65 1.90; H -0.66 1.62 2.75; C 1.26 -1.01 -1.19; H 1.50 -0.44 -2.11; H 0.78 -1.94 -1.55; H 2.23 -1.30 -0.75; C -1.61 0.42 -1.06; H -2.55 0.32 -0.50; H -1.57 1.46 -1.42; H -1.67 -0.22 -1.95; O 0.10 -1.40 1.36; H 0.63 -2.17 1.13; Si 0.70 -0.53 2.72; O -0.31 -0.55 4.02; H -1.14 -0.08 3.93; O 1.86 -1.62 3.23; H 1.61 -2.24 3.93; Si 2.02 1.19 1.97; O 1.49 1.33 0.34; H 2.20 1.18 -0.30; O 1.86 2.66 2.67; H 1.03 3.12 2.54; O 3.62 0.87 1.86; H 3.89 0.04 2.27"}, {"saddle_between": "an intermediate that of the reacting bonds has only the old Si–Si and the new Si–C and the products' complex, by descents in DFT", "imaginary_mode_cm-1": "93i", "enthalpy_over_the_free_reactants_at_298_K_kJ_mol": {"ωB97M-V": -41.7, "PW6B95-D3(BJ)": -44.9, "PBE0-D3(BJ)": -39.5, "r²SCAN-D4": -38.3, "range": "6.6 kJ/mol, 16% of their mean size", "signs": "agree"}, "of_which_zero_point_kJ_mol": 12.0, "entropy_at_298_K_J_mol_K": -201.5, "parting": ["Al–C 3.88 Å, order 0.00", "Si–Si 2.97 Å, order 0.35"], "forming": ["Al–Si 2.47 Å, order 0.53", "Si–C 1.85 Å, order 1.17"], "other_bonds_between_the_two": ["Al–O 1.97 Å, order 0.46", "Al–O 2.12 Å, order 0.37"], "charge_on_the_first_reactants_atoms_e": -0.08, "structure_Å": "Al 0.00 0.00 0.00; C -0.94 -3.70 -0.70; H -0.55 -4.73 -0.79; H -2.04 -3.74 -0.77; H -0.59 -3.11 -1.56; C 0.37 1.16 1.54; H 1.41 1.07 1.89; H 0.19 2.22 1.32; H -0.28 0.90 2.40; C 0.84 0.11 -1.76; H 0.69 1.11 -2.22; H 0.41 -0.63 -2.47; H 1.93 -0.07 -1.72; O -1.48 -2.63 2.11; H -1.32 -3.24 2.85; Si -0.40 -2.90 0.88; O 0.59 -4.02 1.67; H 0.90 -4.76 1.15; O 0.76 -1.68 0.68; H 1.61 -1.83 1.12; Si -2.33 -0.83 -0.01; O -3.21 -1.48 -1.25; H -4.14 -1.24 -1.28; O -1.91 0.79 -0.47; H -2.26 1.49 0.10; O -3.35 -0.59 1.27; H -3.10 -1.15 2.01"}], "lowest_complexes_found": [{"what": "the products' complex", "enthalpy_over_the_free_reactants_at_298_K_kJ_mol": {"ωB97M-V": -144.7, "PW6B95-D3(BJ)": -142.0, "PBE0-D3(BJ)": -145.7, "r²SCAN-D4": -145.5, "range": "3.7 kJ/mol, 3% of their mean size", "signs": "agree"}, "entropy_at_298_K_J_mol_K": -198.3, "parting": ["Al–C 4.73 Å, order 0.00", "Si–Si 3.69 Å, order 0.00"], "forming": ["Al–Si 2.48 Å, order 0.80", "Si–C 1.84 Å, order 1.21"], "other_bonds_between_the_two": ["Al–O 1.96 Å, order 0.53"], "charge_on_the_first_reactants_atoms_e": -0.1}, {"what": "an intermediate that of the reacting bonds has only the old Si–Si and the new Si–C", "enthalpy_over_the_free_reactants_at_298_K_kJ_mol": {"ωB97M-V": -91.5, "PW6B95-D3(BJ)": -90.2, "PBE0-D3(BJ)": -87.3, "r²SCAN-D4": -86.6, "range": "4.9 kJ/mol, 6% of their mean size", "signs": "agree"}, "entropy_at_298_K_J_mol_K": -207.0, "parting": ["Al–C 4.26 Å, order 0.00", "Si–Si 2.43 Å, order 0.89"], "forming": ["Al–Si 3.03 Å, order 0.03", "Si–C 1.88 Å, order 1.11"], "other_bonds_between_the_two": ["Al–O 1.86 Å, order 0.66", "Al–O 1.88 Å, order 0.64"], "charge_on_the_first_reactants_atoms_e": 0.01}, {"what": "the reactants' complex", "enthalpy_over_the_free_reactants_at_298_K_kJ_mol": {"ωB97M-V": -85.5, "PW6B95-D3(BJ)": -84.8, "PBE0-D3(BJ)": -85.1, "r²SCAN-D4": -88.7, "range": "3.9 kJ/mol, 5% of their mean size", "signs": "agree"}, "entropy_at_298_K_J_mol_K": -181.1, "parting": ["Al–C 1.98 Å, order 0.99", "Si–Si 2.32 Å, order 0.88"], "forming": ["Al–Si 3.26 Å, order 0.03", "Si–C 3.80 Å, order 0.00"], "other_bonds_between_the_two": ["Al–O 1.99 Å, order 0.45"], "charge_on_the_first_reactants_atoms_e": -0.23}]}], "rates": {"°C": [100, 200, 300, 400], "log10_rate_constant_cm3_per_molecule_and_s": {"ωB97M-V": [-21.5, -20.6, -20.0, -19.5], "PW6B95-D3(BJ)": [-20.5, -19.8, -19.3, -18.9], "PBE0-D3(BJ)": [-21.7, -20.7, -20.1, -19.6], "r²SCAN-D4": [-21.2, -20.3, -19.8, -19.3], "range": [1.2, 0.9, 0.8, 0.7]}, "ωB97M-V_log10_chance_per_collision": [-12.0, -11.1, -10.5, -10.1], "ωB97M-V_limited_at_300_°C_by": "a saddle", "ωB97M-V_tunnelling_factor_at_the_highest_saddle": [1.0, 1.0, 1.0, 1.0]}, "doubts": ["Some of these results are doubtful; see the notes after them."], "notes_on_the_results": {"doubts": ["The pair has a bound form at -145 kJ/mol in ωB97M-V, far under both the free reactants and the products. Unless only a cap holds that, the molecule may stay on the site instead, or react in another way.", "The highest saddle is also held by another of the model's groups (Al–O 1.95 Å, order 0.54; Al–O 2.03 Å, order 0.47). Unless that is a neighbouring group of the site itself, a surface may not offer it, so the saddle may lie too low."]}, "run_times": ["search over shapes, conformers and spins, with the learned potential OrbMol-v2, 4 runs (11 to 16 atoms): 26 to 70 s each on 4 vCPUs (AMD EPYC).", "ωB97X-D3(BJ) relaxations and vibrations, and single points in four functionals, in PySCF (13 atoms): 320 s on 4 vCPUs (AMD EPYC).", "ωB97X-D3(BJ) relaxations and vibrations, and single points in four functionals, in PySCF, 3 runs (11 to 16 atoms): 154 to 811 s each on 8 vCPUs (AMD EPYC).", "search for a reaction's path, with the learned potential OrbMol-v2, 2 runs (27 atoms): 3,929 to 4,573 s each on 16 vCPUs (AMD EPYC).", "ωB97X-D3(BJ) saddle search and vibrations, and single points in four functionals, in PySCF, 4 runs (27 atoms): 2,865 to 11,193 s each on 16 vCPUs (AMD EPYC, Intel Xeon).", "ωB97X-D3(BJ) relaxation of a complex, its vibrations, and single points in four functionals, in PySCF, 6 runs (27 atoms): 3,032 to 4,954 s each on 16 vCPUs (AMD EPYC).", "CCSD(T) in a triple-zeta basis, and MP2 in that and a quadruple-zeta one, in PySCF, 2 runs (11 to 13 atoms): 257 to 398 s each on 8 vCPUs (AMD EPYC).", "CCSD(T) in a triple-zeta basis, and MP2 in that and a quadruple-zeta one, in PySCF, 2 runs (14 to 16 atoms): 1,530 to 1,543 s each on 16 vCPUs (AMD EPYC)."]}